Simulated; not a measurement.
{"material": "amorphous La₅₅Si₃₅Ti₁₀ oxide", "family": "silicate, aluminate and oxynitride glasses", "design": {"Al": 0, "Mg": 0, "Sr": 0, "La": 55, "Y": 0, "Sc": 0, "Ta": 0, "Ti": 10, "nitrogen": 0}, "nominal_atomic_percent": {"La": 20.18, "Si": 12.84, "Ti": 3.67, "O": 63.3}, "method": "One small cell of this glass, which a learned potential quenched from the melt. r²SCAN in the DFT code relaxed the atoms without spin, in a cell whose volume the potential had set, and HSE06 was run on the result. A gap lies between a cell's highest filled and lowest empty levels at Γ, so tail and defect states count. The formation energy is from the elements' crystals and O₂ and N₂ molecules, with no correction. The quench is many orders of magnitude faster than any real melt's, and the glass has no hydrogen or pores, so a deposited film may be denser or lighter. This composition may crystallise or unmix when it is really melted.", "check_against_measurements": "None of these values has been checked against measurements.", "atoms_in_the_cell": {"La": 16, "O": 52, "Si": 11, "Ti": 3}, "shows_crystalline_order": false, "formation_energy_ev_per_atom": -3.426, "r2scan_gap_ev": 3.912, "hse06_gap_ev": 5.197, "relaxation": {"converged": true, "steps": 12, "energy_change_ev": -0.139, "largest_force_left_ev_per_angstrom": 0.016}, "structure_from_the_learned_potential": {"cubic_cell_side_angstrom": 10.642, "positions_angstrom": {"La": [[0.293, 8.596, 0.872], [6.075, 2.392, 3.499], [0.181, 5.877, 6.675], [8.126, 9.857, 9.415], [6.991, 3.067, 10.17], [2.026, 10.025, 3.974], [9.951, 3.181, 4.462], [3.43, 1.075, 10.539], [6.7, 4.542, 6.376], [3.942, 7.432, 1.528], [8.411, 5.442, 2.342], [8.607, 9.759, 4.325], [2.943, 2.981, 5.448], [5.493, 0.689, 7.051], [3.723, 7.279, 6.18], [1.015, 4.661, 0.334]], "O": [[4.076, 3.731, 3.457], [6.21, 6.855, 6.149], [6.478, 6.708, 1.908], [8.011, 6.403, 7.978], [3.83, 2.492, 8.397], [8.434, 8.58, 1.982], [5.865, 9.076, 2.566], [7.973, 2.96, 1.798], [8.181, 5.154, 10.453], [2.072, 6.818, 7.798], [5.713, 4.285, 8.691], [2.569, 2.804, 1.403], [1.639, 9.25, 6.29], [4.062, 8.705, 4.304], [3.337, 5.222, 1.397], [8.829, 3.526, 6.888], [1.698, 0.155, 1.595], [4.367, 0.501, 3.389], [3.044, 4.881, 9.272], [1.355, 1.763, 3.848], [0.066, 3.505, 2.137], [5.485, 0.2, 9.395], [10.606, 8.656, 3.816], [6.427, 8.622, 0.08], [8.14, 1.002, 0.219], [0.905, 3.88, 5.915], [7.629, 1.442, 8.025], [6.231, 10.136, 5.042], [9.176, 7.684, 9.964], [10.623, 6.354, 1.83], [4.307, 7.173, 9.254], [7.576, 4.133, 4.224], [9.92, 5.802, 4.358], [3.103, 0.721, 6.173], [8.503, 8.38, 6.287], [9.85, 0.967, 2.389], [4.009, 4.76, 6.817], [3.709, 9.36, 0.063], [1.84, 6.525, 4.917], [10.426, 10.235, 9.829], [10.238, 1.489, 7.987], [5.516, 2.587, 5.76], [1.891, 0.308, 8.541], [1.934, 6.976, 10.465], [0.919, 2.019, 10.281], [6.506, 8.736, 7.994], [8.982, 1.21, 5.654], [7.413, 0.624, 2.798], [3.869, 9.432, 7.723], [5.094, 3.046, 1.086], [1.99, 7.983, 2.506], [10.317, 5.473, 9.015]], "Si": [[6.915, 8.25, 1.605], [2.809, 6.544, 9.191], [8.409, 1.368, 1.763], [0.482, 0.903, 9.204], [4.141, 4.075, 8.311], [5.173, 9.819, 3.851], [3.817, 3.768, 1.856], [7.305, 7.651, 7.054], [8.899, 6.19, 9.409], [8.916, 1.919, 7.131], [2.513, 10.227, 7.194]], "Ti": [[0.96, 1.797, 2.048], [0.642, 6.949, 3.574], [4.945, 9.02, 9.425]]}}, "structure_relaxed_by_dft": {"cubic_cell_side_angstrom": 10.642, "positions_angstrom": {"La": [[0.26, 8.623, 0.908], [6.079, 2.402, 3.481], [0.169, 5.932, 6.689], [8.136, 9.866, 9.378], [7.017, 3.086, 10.179], [2.083, 10.031, 3.971], [9.939, 3.223, 4.474], [3.403, 1.087, 10.523], [6.692, 4.536, 6.372], [3.92, 7.429, 1.593], [8.429, 5.454, 2.354], [8.623, 9.738, 4.41], [2.944, 2.996, 5.493], [5.474, 0.676, 7.017], [3.732, 7.291, 6.201], [1.015, 4.677, 0.353]], "O": [[4.037, 3.685, 3.461], [6.226, 6.862, 6.142], [6.479, 6.72, 1.924], [8.014, 6.371, 7.981], [3.741, 2.516, 8.332], [8.451, 8.549, 1.988], [5.888, 9.124, 2.52], [7.993, 2.935, 1.784], [8.2, 5.164, 10.468], [2.071, 6.827, 7.798], [5.692, 4.23, 8.701], [2.552, 2.801, 1.397], [1.659, 9.218, 6.27], [4.088, 8.652, 4.246], [3.329, 5.22, 1.435], [8.825, 3.521, 6.869], [1.764, 0.168, 1.599], [4.396, 0.482, 3.438], [3.046, 4.898, 9.288], [1.304, 1.754, 3.835], [0.035, 3.511, 2.13], [5.432, 0.222, 9.383], [10.61, 8.654, 3.827], [6.442, 8.621, 0.072], [7.954, 0.943, 0.253], [0.904, 3.915, 5.919], [7.612, 1.441, 8.012], [6.244, 10.043, 5.059], [9.163, 7.7, 9.955], [10.631, 6.357, 1.839], [4.313, 7.197, 9.183], [7.577, 4.147, 4.22], [9.932, 5.838, 4.363], [3.078, 0.71, 6.158], [8.549, 8.349, 6.342], [9.901, 0.893, 2.15], [4.015, 4.792, 6.821], [3.733, 9.347, 0.063], [1.862, 6.568, 4.901], [10.401, 10.267, 9.856], [10.211, 1.495, 8.001], [5.507, 2.587, 5.74], [1.867, 0.276, 8.525], [1.96, 6.993, 10.479], [0.945, 2.016, 10.257], [6.53, 8.74, 7.989], [9.009, 1.192, 5.668], [7.52, 0.657, 2.921], [3.867, 9.441, 7.71], [5.073, 3.047, 1.093], [1.988, 8.007, 2.496], [10.321, 5.488, 9.025]], "Si": [[6.925, 8.249, 1.597], [2.823, 6.562, 9.19], [8.403, 1.336, 1.751], [0.478, 0.904, 9.194], [4.121, 4.083, 8.31], [5.202, 9.785, 3.846], [3.795, 3.753, 1.867], [7.308, 7.635, 7.071], [8.907, 6.198, 9.415], [8.901, 1.92, 7.128], [2.506, 10.209, 7.179]], "Ti": [[0.957, 1.798, 2.039], [0.635, 6.956, 3.591], [4.963, 9.038, 9.453]]}}, "run_times": ["a learned potential's quench at 7 K/ps in LAMMPS, 4 melts to a run, 4 runs (398 to 403 atoms): 2,834 to 3,380 s each on 4 vCPUs (AMD EPYC, Intel Xeon).", "a learned potential's quench of 6 small cells in LAMMPS (79 atoms): 207 s on 4 vCPUs (AMD EPYC).", "r²SCAN relaxation, 6 runs (79 to 82 atoms): 39 to 89 s each on 16 vCPUs (AMD EPYC, Intel Xeon).", "r²SCAN single point, 6 runs (79 to 82 atoms): 6 to 29 s each on 16 vCPUs (AMD EPYC, Intel Xeon).", "HSE06 single point, 6 runs (79 to 82 atoms): 14 to 40 s each on 16 vCPUs (AMD EPYC, Intel Xeon)."]}